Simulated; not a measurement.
{"formula": "Rb2IrH7", "space_group": "C2/c", "property": "effective masses", "method": {"name": "r²SCAN without spin–orbit coupling or phonons, as the bare bands' conductivity masses, averaged over each edge's carriers at 300 K", "program": "The DFT code and BoltzTraP2 26.3.1"}, "notes": ["A carrier's mass is the harmonic mean over directions.", "The distance to the next band is the least at one k-point, among the states within 0.1 eV of the edge.", "A density-of-states mass gives the effective density of states at 300 K, and can lie under the conductivity mass where a band isn't parabolic.", "Spin–orbit coupling on its heavy atoms can change the masses markedly.", "Values are capped at 50 mₑ. A heavier mass is only rough, and the interpolation's noise can make it far too light.", "Coordinates of k are in the reciprocal axes of the conventional cell.", "The remaining notes are on the crystal's structure and ground state.", "The gap in r²SCAN is typically 20 to 30% too narrow, by our tests.", "With spin–orbit coupling a gap in r²SCAN is usually too narrow, so it needn't be nearer the real one than the gap without."], "caution": "Some of these results are doubtful; see the notes after them.", "structure": {"cell": {"a": 13.287, "b": 5.369, "c": 10.634, "beta": 127.02}, "sites": [["Rb", "8f", 0.1575, 0.0005, 0.0531], ["Ir", "4e", 0, 0.4964, 0.25], ["H", "4e", 0, 0.7969, 0.25], ["H", "8f", 0.0604, 0.2534, 0.2239], ["H", "8f", 0.0788, 0.4002, 0.6887], ["H", "8f", 0.1259, 0.4971, 0.4386]], "relaxed_in": "r²SCAN", "starting_structure": "a guess, made by putting other elements into another crystal's structure, and relaxing or resizing it with learned potentials"}, "values": {"electron_mass_mₑ": 1.1, "electron_masses_by_direction_mₑ": {"at 6° from [10−1]": 0.8, "along b": 1.2, "at 9° from [101]": 1.3}, "electron_density_of_states_mass_mₑ": 1.0, "effective_density_of_conduction_states_at_300_K_per_cm3": 2.7e+19, "conduction_bottom_at": "Γ", "distance_to_the_next_conduction_band_eV": 0.38, "hole_mass_mₑ": 47, "hole_masses_by_direction_mₑ": {"at 14° from c": 34, "along b": 50, "at 14° from the normal to the bc plane": "over 50"}, "hole_density_of_states_mass_mₑ": 20, "effective_density_of_valence_states_at_300_K_per_cm3": 2.2e+21, "valence_top_at": "zone-boundary point k = (1, 0, 0)", "distance_to_the_next_valence_band_eV": 0.0}, "ground_state": {"method": "r²SCAN", "program": "dft", "energy_above_hull_meV_per_atom": 8, "magnetic_order": "none"}, "notes_on_the_results": {"notes": ["Holes, whose edge lies at the zone-boundary point k = (1, 0, 0): 33.7 mₑ at 14° from c, 49.5 along b and 73 at 14° from the normal to the bc plane, with a harmonic mean of 47.2. Their density-of-states mass, with all bands and valleys, is 19.6 mₑ. At the edge's own wavevector, the next band lies 0.08 eV lower. Among the states within 0.1 eV of the edge, that vertical distance falls to zero.", "HSE06 puts the valence top at zone-boundary point k = (0.5, 0.5, 0), so the holes' masses may differ from these.", "The remaining notes are on the crystal's structure and ground state.", "The crystal lies 8 meV per atom above another structure of this formula, one from our own calculations in space group P2_1."], "on_the_method": {"known_error": "We have no test on bands as narrow as its holes', whose masses depend strongly on the functional, and whose real carriers often hop as small polarons."}}, "run_times": {"this_property": ["r²SCAN single point with band energies, 5 runs (20 atoms, 45 k-points): from 6 s (bands at 58 k-points) to 20 s (bands at 320 k-points) on 16 vCPUs (Intel Xeon), summing to 71 s.", "BoltzTraP2, band interpolation and Boltzmann transport (20 atoms, 8 bands, 559 irreducible k-points): 6 s on 4 vCPUs (Intel Xeon).", "Together these used 19 vCPU-minutes."]}}